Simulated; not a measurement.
{"material": "YCo2Si2", "structure_type": "ThCr2Si2 type", "space_group": "I4/mmm (139)", "method": "Plane-wave PAW DFT, on a perfect, fully ordered crystal. r²SCAN, PBEsol and RPBE each relaxed it at 0 K within its space group, and searched its primitive cell for a lower electronic or magnetic state. Each keeps its own lattice. The main method is r²SCAN, whose lattice and moments any further method takes, with no such search. Spin–orbit coupling is left out unless it's named. The values are thermal means at 295 K over the interpolated bands' Fermi surface, of both spins. ρλ is the resistivity times the mean free path if every state has the same path, and at equal specularity and reflection a lower one usually means that walls and grain boundaries cost less. Its mean is that of the mean conductivity. The ballistic conductance is per area of the named plane. Sheets are counted in the double-zone scheme where the space group sticks bands together. These values have no lab check of their own.", "conventional_cell_by_method": {"r²SCAN": {"a_A": 3.8525, "c_A": 9.7246}, "PBEsol": {"a_A": 3.8328, "c_A": 9.6722}, "RPBE": {"a_A": 3.9061, "c_A": 9.8294}}, "primitive_cell_in_r²SCAN": {"vectors_A": [[-1.9262, 1.9262, 4.8623], [1.9262, -1.9262, 4.8623], [1.9262, 1.9262, -4.8623]], "fractional_sites": [["Y", 0.0, 0.0, 0.0], ["Co", 0.25, 0.75, 0.5], ["Co", 0.75, 0.25, 0.5], ["Si", 0.6296, 0.6296, 0.0], ["Si", 0.3704, 0.3704, 0.0]]}, "by_method": {"r²SCAN": {"rho_lambda_1e-16_ohm_m2": {"along a": 18.4, "along c": 10.9, "mean": 14.9}, "ballistic_conductance_1e15_S_m2": {"(001)": 0.593, "(100)": 0.437, "(110)": 0.426, "(101)": 0.47, "(111)": 0.451, "mean over all planes": 0.502}, "area_of_both_spins_per_A2": 20.5, "mean_speed_1e5_m_s": 5.08, "states_per_eV_and_atom": 0.42}, "PBEsol": {"rho_lambda_1e-16_ohm_m2": {"along a": 16.0, "along c": 10.8, "mean": 13.8}, "ballistic_conductance_1e15_S_m2": {"(001)": 0.611, "(100)": 0.488, "(110)": 0.481, "(101)": 0.517, "(111)": 0.504, "mean over all planes": 0.544}, "area_of_both_spins_per_A2": 22.2, "mean_speed_1e5_m_s": 4.42, "states_per_eV_and_atom": 0.525}, "RPBE": {"rho_lambda_1e-16_ohm_m2": {"along a": 16.6, "along c": 11.2, "mean": 14.3}, "ballistic_conductance_1e15_S_m2": {"(001)": 0.587, "(100)": 0.469, "(110)": 0.464, "(101)": 0.495, "(111)": 0.486, "mean over all planes": 0.524}, "area_of_both_spins_per_A2": 21.3, "mean_speed_1e5_m_s": 4.21, "states_per_eV_and_atom": 0.557}, "r²SCAN with spin–orbit coupling": {"rho_lambda_1e-16_ohm_m2": {"along a": 18.4, "along c": 10.9, "mean": 14.9}, "ballistic_conductance_1e15_S_m2": {"(001)": 0.594, "(100)": 0.438, "(110)": 0.426, "(101)": 0.47, "(111)": 0.451, "mean over all planes": 0.502}, "area_of_both_spins_per_A2": 20.5, "mean_speed_1e5_m_s": 5.05, "states_per_eV_and_atom": 0.421}, "LAK": {"rho_lambda_1e-16_ohm_m2": {"along a": 21.1, "along c": 10.9, "mean": 16.0}, "ballistic_conductance_1e15_S_m2": {"(001)": 0.59, "(100)": 0.397, "(110)": 0.381, "(101)": 0.432, "(111)": 0.407, "mean over all planes": 0.468}, "area_of_both_spins_per_A2": 19.1, "mean_speed_1e5_m_s": 5.73, "states_per_eV_and_atom": 0.315}, "TASK": {"rho_lambda_1e-16_ohm_m2": {"along a": 17.4, "along c": 10.9, "mean": 14.5}, "ballistic_conductance_1e15_S_m2": {"(001)": 0.596, "(100)": 0.455, "(110)": 0.448, "(101)": 0.485, "(111)": 0.471, "mean over all planes": 0.516}, "area_of_both_spins_per_A2": 21.1, "mean_speed_1e5_m_s": 5.25, "states_per_eV_and_atom": 0.414}, "HSE06": {"rho_lambda_1e-16_ohm_m2": {"along a": 22.6, "along c": 10.1, "mean": 16.1}, "ballistic_conductance_1e15_S_m2": {"(001)": 0.618, "(100)": 0.381, "(110)": 0.365, "(101)": 0.425, "(111)": 0.392, "mean over all planes": 0.467}, "area_of_both_spins_per_A2": 19.0, "mean_speed_1e5_m_s": 7.82, "states_per_eV_and_atom": 0.224}}, "mean_rho_lambda": {"range_across_methods_as_percent_of_their_mean": 15.0, "over_copper's_in_the_same_functional": {"r²SCAN": 2.27, "PBEsol": 2.11, "RPBE": 2.07, "r²SCAN with spin–orbit coupling": 2.27, "LAK": 2.43, "TASK": 2.21, "HSE06": 2.44}}, "sheets_in_r²SCAN_at_0_K_with_at_least_1_percent_of_the_area": [{"copies": 1, "form": "open", "percent_of_the_area": 65.0, "mean_speed_1e5_m_s": 4.65}, {"copies": 1, "form": "closed, around holes", "percent_of_the_area": 32.0, "mean_speed_1e5_m_s": 6.16}, {"copies": 1, "form": "closed, around electrons", "percent_of_the_area": 2.7, "mean_speed_1e5_m_s": 2.06}], "percent_of_the_projected_states_within_0.1_eV_of_the_Fermi_level_in_r²SCAN": {"Y s": 1, "Y p": 1, "Y d": 20, "Co s": 1, "Co p": 3, "Co d": 55, "Si s": 2, "Si p": 16, "Si d": 1}, "run_times": ["r²SCAN relaxation of the crystal, with a search for lower electronic states, in the DFT code (5 atoms): 345 s on 32 vCPUs (AMD EPYC).", "PBEsol relaxation of the crystal, with a search for lower electronic states, in the DFT code (5 atoms): 151 s on 32 vCPUs (AMD EPYC).", "RPBE relaxation of the crystal, with a search for lower electronic states, in the DFT code (5 atoms): 194 s on 32 vCPUs (AMD EPYC).", "r²SCAN Fermi surface, in the DFT code (5 atoms): 47 s on 16 vCPUs (AMD EPYC).", "PBEsol Fermi surface, in the DFT code (5 atoms): 17 s on 16 vCPUs (AMD EPYC).", "RPBE Fermi surface, in the DFT code (5 atoms): 19 s on 16 vCPUs (AMD EPYC).", "r²SCAN with spin–orbit coupling Fermi surface, in the DFT code (5 atoms): 67 s on 16 vCPUs (AMD EPYC).", "LAK Fermi surface, in the DFT code (5 atoms): 32 s on 16 vCPUs (AMD EPYC).", "TASK Fermi surface, in the DFT code (5 atoms): 29 s on 16 vCPUs (AMD EPYC).", "HSE06 Fermi surface, in the DFT code (5 atoms): 66 s on 16 vCPUs (AMD EPYC)."]}